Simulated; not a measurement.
{"series": "Pairs of Ca on a site of Al with a defect on a site of Al in α-Al2O3, at the charge -2", "what_changes": "the partner", "about": "These values are gathered from the members' own records, and the series may have further members that aren't given here. A pair of members is compared in the methods that have both. The methods disagree on it if two put it in opposite orders, each by more than any stated margin, and it's otherwise too close to tell if one is within that margin. Signs are counted likewise. A percentage is null where the mean size is within the margin. Agreement between methods doesn't show that they're right.", "quantities": [{"quantity": "the relaxation volume with the Fermi level tied to the valence band's edge, in Å³", "methods_and_checks": ["Plane-wave PAW DFT, from supercells' stresses, with each method on its own lattice. Against measurements, and as a share of their mean size, HSE06 missed the volumes of 12 dopants in Si, Ge, GaAs and diamond by 20% on average, the pressure shifts of 16 levels in Si, Ge, GaAs and InP by 19%, and the traceless dipoles of 6 defects in Si and diamond by 26%, with every clear sign right. Most of those levels' shifts are largely the band's own. No other host was checked, and so no oxide or nitride."], "members": [{"member": "C on a site of Al", "HSE06": 17.1, "DD-r²SCAN": 16.8, "r²SCAN": 16.7}, {"member": "Ca on a site of Al", "note": "In the search this pair lay above its separated parts at every Fermi level, so it isn't bound, and would last only while they can't move.", "HSE06": 25.4, "DD-r²SCAN": 25.1, "r²SCAN": 25.2}, {"member": "Mg on a site of Al", "note": "In the search this pair lay above its separated parts at every Fermi level, so it isn't bound, and would last only while they can't move.", "HSE06": 17.7, "DD-r²SCAN": 17.4, "r²SCAN": 17.4}, {"member": "Si on a site of Al", "HSE06": 22.1, "DD-r²SCAN": 21.7, "r²SCAN": 21.9}, {"member": "Zn on a site of Al", "note": "In the search this pair lay above its separated parts at every Fermi level, so it isn't bound, and would last only while they can't move.", "HSE06": 19.9, "DD-r²SCAN": 19.5, "r²SCAN": 19.5}, {"member": "a vacancy of Al", "HSE06": 16.8, "DD-r²SCAN": 16.1, "r²SCAN": 16.3}], "agreement": {"margin": 0.7, "all methods": {"on_each_member's_sign": {"agree": 6, "disagree": 0}, "on_each_pair's_order": {"agree": 13, "disagree": 0, "too_close_to_tell": 2}}, "DD-r²SCAN against HSE06": {"on_each_member's_sign": {"agree": 6, "disagree": 0}, "on_each_pair's_order": {"agree": 13, "disagree": 0, "too_close_to_tell": 2}, "mean_difference": -0.4, "mean_absolute_difference_as_percent_of_the_mean_size": 2.0, "mean_absolute_difference_in_changes_between_members_as_percent_of_their_mean_size": 4.0}, "r²SCAN against HSE06": {"on_each_member's_sign": {"agree": 6, "disagree": 0}, "on_each_pair's_order": {"agree": 13, "disagree": 0, "too_close_to_tell": 2}, "mean_difference": -0.333, "mean_absolute_difference_as_percent_of_the_mean_size": 1.7, "mean_absolute_difference_in_changes_between_members_as_percent_of_their_mean_size": 3.7}}}]}